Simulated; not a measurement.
{"formula": "Sr2Ni3N2", "space_group": "Cmce", "property": "magnetic ground state among collinear orders", "method": {"name": "r²SCAN", "program": "dft", "known_error": "On metals of V to Ni other than oxides and halides in our tests, it told rightly whether a magnet has a net moment or is an antiferromagnet in 82 of 96, made strong magnets' net moments 14% too large on average, and gave moments to 13 of 22 that have no magnetic order. Its competing phases and elements may have used any of our builds. Put on one zero, their energies agreed within 0.13 meV per atom in nine of ten, but about one magnetic run in fifty ended in another state."}, "notes": ["The moments are spins alone, and a site's is that within a sphere whose radius is about 0.4 of its atom's shortest bond.", "A label such as Ni1 counts that element's sites, in the structure's order.", "Plain r²SCAN's moments in the antiferromagnetic metals that we tested were about right where the measured ones are large, but 1 to 2 μB too high where those are about 2 μB or less. Plain r²SCAN also gives moments, small or large, to many metals that have no magnetic order."], "caution": "Some of these results are doubtful; see the notes after them.", "structure": {"cell": {"a": 7.092, "b": 9.673, "c": 7.078}, "sites": [["Sr", "8f", 0, 0.1703, 0.4074], ["Ni", "4a", 0, 0, 0], ["Ni", "8e", 0.25, 0.422, 0.25], ["N", "8f", 0, 0.0743, 0.7574]], "relaxed_in": "r²SCAN", "starting_structure": "a guess, made by putting other elements into another crystal's structure, and relaxing or resizing it with learned potentials"}, "values": {"magnetic_order": "antiferromagnetic", "kind_of_order_is_decided_in_this_method": false, "net_moment_μB_per_formula_unit": 0.0, "site_moments_μB": {"Ni1": [0.4, -0.4], "Ni2": [0.47, -0.47], "N": [0.13, -0.13]}, "list_of_orders": [{"order": "the ground state's order (spins opposed in none of the Ni2–Ni2 pairs at 3.85 Å, all of the Ni1–Ni2 pairs at 4.79 Å, all of the Ni2–Ni2 pairs at 4.84 Å and none of the Ni1–Ni1 pairs at 5.01 Å)", "energy_meV_per_magnetic_atom": -1.7}, {"order": "parallel spins", "energy_meV_per_magnetic_atom": 0}, {"order": "spins opposed in half of the Ni2–Ni2 pairs at 3.85 Å, none of the Ni1–Ni2 pairs at 4.79 Å and none of the Ni2–Ni2 pairs at 4.84 Å (0.4 μB on only 5/6 of the Ni)", "energy_meV_per_magnetic_atom": 11.2}]}, "ground_state": {"method": "r²SCAN", "program": "dft", "energy_above_hull_meV_per_atom": 22}, "notes_on_the_results": {"notes": ["By their coarse meshes of k-points, the list's energies can be several meV off.", "The crystal's relaxation began in space group Aea2 with 14 atoms in the primitive cell, and ended within 0.03 Å of the higher symmetry of space group Cmce.", "The magnetic order is undecided, since the lowest states are too close to rank with confidence. One of them has a net moment of 1.4 μB per formula unit, and the values are for another. Spins are parallel out to 3.85 Å, and opposed in all of the Ni1–Ni2 pairs at 4.79 Å and in all of the Ni2–Ni2 pairs at 4.84 Å. The pairs that N bridges at over 140° are Ni–N–Ni at 3.55 Å (176°), all parallel.", "This is the lowest state found from 20 collinear starts. The list's distances and energies, per Ni, are from rougher runs with fewer k-points, on the structure relaxed from parallel spins. With the two compared states relaxed and with the full k-points, this state lies 2.1 meV per Ni below parallel spins. The list leaves out further states, from +20 up.", "Without a U, r²SCAN may turn an insulating nitride with moments into a metal: in our tests HSE06 opened a gap of over 0.3 eV in 12 of 40 such metals."]}}